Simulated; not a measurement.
{"material": "P2₁/c As₂Se₃(010) on Pm-3m Sr₃BiN(110)", "family": "junctions of semiconductors and insulators", "design": {"substrate": "Sr3BiN", "film": "As2Se3", "fit": 1}, "method": "One abrupt interface between two stoichiometric slabs in vacuum, at 0 K, with the film strained to the substrate. Indices are on the axes of each space group's standard setting. Each crystal was relaxed beforehand in r²SCAN+rVV10 in VASP. The learned potential PET-MAD ranked its faces and endings, and with D3 chose the arrangement, and but for magnetic metals and some other magnets set the film's thinning and inner displacements and each slab's far face, which DFT holds as they are. r²SCAN+rVV10 in our DFT code (PAW, 480 eV, dipole correction) relaxed up to 6 Å on each side of the interface, and the same atoms of each slab alone, for up to three pairs of endings. The values are those of the pair with the highest work of separation less the cost of its two cuts, which is the potential's less what the bare slabs gain in DFT. Band edges are those of the unstrained bulk crystals in HSE06, plus any spin–orbit shift, lined up by the atoms' potentials in each slab's middle, and followed to the interface along any field there. The spin–orbit shifts of Sr₃BiN are HSE06's own, on that build. They're how far the whole zone's edges move, against the mean potential, when the coupling is turned on. The spin–orbit shifts of As₂Se₃ are from r²SCAN in VASP.", "check_against_measurements": {"summary": "The valence offsets were compared with published measurements on 103 pairs, whatever face was measured, and the conduction offsets on 40, many of them derived from measured gaps. They were 0.91 and 0.93 eV off (root mean square). Half of the valence offsets were within 0.38 eV, but 19 missed by over 1 eV, and the worst by 3.9 eV. Sorted afterwards, those with a face that is said to be made neutral by a partly filled plane, or with a warning of a field, did no better than predicting no change, and those with a gap of over 6 eV were about 1.2 eV off. The work and the dipole are unchecked. About a fifth of the library was added after this comparison: most of its magnets, ordered alloys and semimetals, every crystal of over 24 atoms, and those with Pr, Nd or a noble gas.", "properties": {"valence offset": {"bar": "missed, with a mean error in a change of 0.92 eV, against a bar of 0.35 and 1.76 for predicting no change", "least_change_taken_as_resolved": "0.95 eV"}, "conduction offset": {"bar": "missed, with a mean error in a change of 0.70 eV, against a bar of 0.35 and 1.42 for predicting no change", "least_change_taken_as_resolved": "0.95 eV"}}}, "warnings": ["Nothing tests how far the two crystals would react in time, or whether this interface could be grown. Other faces, endings or oxygen contents can give very different values."], "caution": "Some of these results are doubtful; see the notes after them.", "substrate": {"formula": "Sr3BiN", "space_group": "Pm-3m", "lattice_lengths_A": [5.209, 5.209, 5.209], "face": "(110)", "cells_in_the_ending": 1, "outer_planes_before_relaxing": "Sr, SrBiN at 1.8 Å (the cut goes through a plane of Sr₂, and leaves it partly filled, with Sr)", "on_the_relaxed_bare_face": "each element's outermost atom lies at a depth of 0.0 Å for Sr, 1.4 Å for N and 1.5 Å for Bi", "hse06_gap_eV": 0.58, "r2scan_rvv10_gap_without_spin_orbit_coupling_eV": 0.55, "spin_orbit_coupling_included": true, "bare_ionisation_energy_eV": 1.75, "bare_electron_affinity_eV": 1.18}, "film": {"formula": "As2Se3", "space_group": "P2_1/c", "lattice_lengths_A": [4.306, 9.982, 12.828], "face": "(010)", "cells_in_the_ending": 1, "outer_planes_before_relaxing": "Se₂, As₂Se at 1.0 Å, As₂Se at 2.2 Å, Se₂ at 3.0 Å", "on_the_relaxed_bare_face": "each element's outermost atom lies at a depth of 0.0 Å for Se and 0.8 Å for As", "note": "The lattice lengths are the unstrained crystal's, and the bare levels the strained film's.", "hse06_gap_eV": 1.95, "r2scan_rvv10_gap_without_spin_orbit_coupling_eV": 1.47, "spin_orbit_coupling_included": true, "bare_ionisation_energy_eV": 5.64, "bare_electron_affinity_eV": 3.7}, "fit": "3 cells of As₂Se₃(010) on 4 of Sr₃BiN(110), with [201] along [1-12], in 153.5 Å² and 270 atoms; the film is strained by −0.5% and −1.5% in the plane and +0.7% along its normal", "values": {"valence_offset_eV": -1.64, "conduction_offset_eV": -0.27, "work_of_separation_J_per_m2": 0.95, "shortest_distance_across_A": 1.75, "interface_dipole_eV": 2.25, "alignment": "staggered (type II), with the lower conduction edge in As₂Se₃ and the higher valence edge in Sr₃BiN"}, "standard_errors": {"valence_offset_eV": 0.2, "conduction_offset_eV": 0.2, "interface_dipole_eV": 0.2}, "definitions": {"valence_offset_eV": "The film's valence edge less the substrate's.", "conduction_offset_eV": "The film's conduction edge less the substrate's.", "work_of_separation_J_per_m2": "The energy to part the interface into two relaxed slabs, with the film still strained.", "shortest_distance_across_A": "The shortest distance between an atom of the substrate and one of the film.", "interface_dipole_eV": "How far joining raises the film's levels against the substrate's, from where a common vacuum level puts them.", "standard_errors": "Rough allowances for tied endings, a field in a slab, charge in r²SCAN's bands or a semimetal's gap on the k-mesh. They aren't statistical, and leave out the method's own error."}, "search": ["the learned potential PET-MAD, with D3's dispersion, relaxed 32 placings, and has a work of separation of 0.84 J/m² for this one", "Sr₃BiN ends, before relaxing and in one cell of its face, in Sr, SrBiN at 1.8 Å (the cut goes through a plane of Sr₂, and leaves it partly filled, with Sr)", "As₂Se₃ ends, before relaxing and in one cell of its face, in Se₂, As₂Se at 1.0 Å, As₂Se at 2.2 Å, Se₂ at 3.0 Å"], "other_endings": [], "bonding": "shortest distance across 1.75 Å (As–N, the film's atom first); contacts within 1.17 times their covalent radii and 0.7 Å of both atoms' shortest: As–N 0.7 per nm² at 1.75 Å, As–Sr 2.0 per nm² at 3.03–3.47 Å, Se–Sr 7.8 per nm² at 3.07–3.50 Å", "structure": {"cell_A": [[10.418, 7.367, 0.0], [-10.418, 7.367, 0.0], [0.0, 0.0, 60.48]], "symbols": "Sr Sr Bi N Sr Sr Sr Bi N Sr Sr Sr Bi N Sr Sr Sr Bi N Sr Sr Sr Bi N Sr Sr Sr Bi N Sr Sr Sr Bi N Sr Sr Sr Bi N Sr Sr Sr Bi N Sr Sr Sr Bi N Sr Sr Sr Bi N Sr Sr Sr Bi N Sr Sr Sr Bi N Sr Sr Sr Bi N Sr Sr Sr Bi N Sr Sr Sr Bi N Sr Sr Sr Bi N Sr Sr Sr Bi N Sr Sr Sr Bi N Sr Sr Sr Bi N Sr Sr Sr Bi N Sr Sr Sr Bi N Sr Sr Sr Bi N Sr Sr Sr Bi N Sr Se Se As As Se Se As As Se Se Se Se As As Se Se As As Se Se Se Se As As Se Se As As Se Se Se Se As As Se Se As As Se Se Se Se As As Se Se As As Se Se Se Se As As Se Se As As Se Se Se Se As As Se Se As As Se Se Se Se As As Se Se As As Se Se Se Se As As Se Se As As Se Se Se Se As As Se Se As As Se Se Se Se As As Se Se As As Se Se Se Se As As Se Se As As Se Se Se Se As As Se Se As As Se Se Se Se As As Se Se As As Se Se Se Se As As Se Se As As Se Se", "substrate_atoms": 120, "positions_from_the_learned_potential_A": [[-2.6, 9.46, 7.11], [-5.21, 7.15, 8.43], [-5.21, 10.94, 8.64], [-2.61, 7.58, 8.5], [-2.6, 12.76, 10.17], [-2.6, 9.08, 10.52], [-5.21, 11.05, 12.2], [-5.21, 7.37, 12.2], [-2.6, 11.05, 12.2], [-2.6, 9.21, 14.04], [-2.6, 12.89, 14.04], [-5.21, 7.37, 15.88], [-5.21, 11.05, 15.88], [-2.6, 7.37, 15.88], [-2.6, 12.89, 17.72], [-2.6, 9.21, 17.72], [-5.21, 11.05, 19.56], [-5.21, 7.37, 19.56], [-2.6, 11.05, 19.56], [-2.6, 9.21, 21.4], [-2.6, 12.89, 21.4], [-5.22, 7.41, 23.24], [-5.21, 11.0, 23.15], [-2.62, 7.37, 23.18], [-2.63, 12.75, 24.96], [-2.65, 9.13, 25.29], [-5.2, 10.86, 27.37], [-5.25, 7.32, 26.73], [-2.6, 11.24, 26.93], [7.94, 5.9, 28.39], [2.6, 2.09, 7.11], [0.0, 14.51, 8.43], [0.0, 3.57, 8.64], [-7.82, 7.58, 8.5], [2.61, 5.4, 10.17], [-7.81, 9.08, 10.52], [0.0, 3.68, 12.2], [0.0, 0.0, 12.2], [2.6, 3.68, 12.2], [2.6, 1.84, 14.04], [2.6, 5.53, 14.04], [0.0, 0.0, 15.88], [0.0, 3.68, 15.88], [-7.81, 7.37, 15.88], [2.6, 5.53, 17.72], [-7.81, 9.21, 17.72], [0.0, 3.68, 19.56], [0.0, 0.0, 19.56], [2.6, 3.68, 19.56], [2.6, 1.84, 21.4], [2.6, 5.53, 21.4], [0.01, 0.02, 23.24], [-0.01, 3.63, 23.17], [-7.81, 7.37, 23.16], [2.62, 5.36, 24.94], [-7.82, 9.13, 25.33], [-0.04, 3.41, 27.28], [0.02, 14.61, 26.64], [2.6, 3.88, 26.95], [2.55, 5.91, 28.31], [2.6, 9.46, 7.11], [0.0, 7.15, 8.43], [0.0, 10.94, 8.64], [2.6, 7.58, 8.5], [2.61, 12.76, 10.17], [2.61, 9.08, 10.52], [0.0, 11.05, 12.2], [0.0, 7.37, 12.2], [2.6, 11.05, 12.2], [2.6, 9.21, 14.04], [2.6, 12.89, 14.04], [0.0, 7.37, 15.88], [0.0, 11.05, 15.88], [2.6, 7.37, 15.88], [2.6, 12.89, 17.72], [2.6, 9.21, 17.72], [0.0, 11.05, 19.56], [0.0, 7.37, 19.56], [2.6, 11.05, 19.56], [2.6, 9.21, 21.4], [2.6, 12.89, 21.4], [-0.0, 7.4, 23.26], [-0.01, 10.99, 23.17], [2.6, 7.36, 23.16], [2.65, 12.73, 24.94], [2.65, 9.1, 25.27], [0.02, 10.75, 27.14], [-0.02, 7.25, 26.7], [2.63, 11.15, 26.85], [-7.83, 5.68, 28.35], [-2.6, 2.09, 7.11], [5.21, 7.15, 8.43], [5.21, 10.94, 8.64], [7.81, 7.58, 8.5], [-2.6, 5.4, 10.17], [7.81, 9.08, 10.52], [5.21, 11.05, 12.2], [5.21, 7.37, 12.2], [-2.6, 3.68, 12.2], [-2.6, 1.84, 14.04], [-2.6, 5.53, 14.04], [5.21, 7.37, 15.88], [5.21, 11.05, 15.88], [7.81, 7.37, 15.88], [-2.6, 5.53, 17.72], [7.81, 9.21, 17.72], [5.21, 11.05, 19.56], [5.21, 7.37, 19.56], [-2.6, 3.68, 19.56], [-2.6, 1.84, 21.4], [-2.6, 5.53, 21.4], [5.21, 7.39, 23.22], [5.22, 11.0, 23.15], [7.81, 7.37, 23.16], [-2.64, 5.37, 24.95], [7.82, 9.11, 25.26], [5.25, 10.67, 27.38], [5.23, 7.22, 26.66], [-2.61, 3.89, 26.93], [-2.67, 5.97, 28.32], [3.61, 6.42, 53.37], [0.5, 2.05, 53.2], [3.32, 8.67, 52.51], [-1.72, 1.57, 52.35], [3.68, 3.05, 52.31], [8.89, 6.73, 51.35], [3.46, 5.26, 51.28], [1.6, 2.55, 51.14], [5.7, 5.73, 50.45], [-8.55, 7.65, 50.25], [0.77, 5.43, 48.37], [7.36, 7.37, 48.07], [1.01, 3.17, 47.48], [9.58, 7.82, 47.24], [4.17, 6.36, 47.27], [-1.04, 2.68, 46.24], [4.37, 4.14, 46.26], [-0.72, 11.76, 46.02], [2.15, 3.68, 45.44], [-0.98, 14.02, 45.13], [3.68, 6.32, 43.35], [0.55, 1.92, 43.04], [3.42, 8.58, 42.46], [-1.66, 1.47, 42.22], [3.74, 2.93, 42.24], [8.95, 6.61, 41.21], [3.54, 5.15, 41.24], [1.68, 2.44, 41.0], [5.76, 5.6, 40.41], [-8.47, 7.56, 40.11], [0.77, 5.43, 38.32], [7.36, 7.37, 38.02], [1.01, 3.17, 37.43], [9.58, 7.82, 37.19], [4.17, 6.36, 37.22], [-1.04, 2.68, 36.19], [4.37, 4.14, 36.21], [-0.72, 11.76, 35.97], [2.15, 3.68, 35.39], [-0.98, 14.02, 35.08], [3.36, 6.56, 33.28], [0.3, 2.28, 33.09], [3.19, 8.8, 32.34], [-1.89, 1.65, 32.31], [3.61, 3.02, 32.04], [8.79, 6.74, 31.41], [3.38, 5.28, 31.25], [1.4, 2.64, 30.98], [5.52, 6.02, 30.38], [-9.03, 7.7, 30.34], [0.13, 8.87, 53.37], [-2.97, 4.5, 53.2], [-0.15, 11.13, 52.51], [-5.2, 4.03, 52.35], [0.21, 5.51, 52.31], [5.42, 9.18, 51.35], [-0.01, 7.72, 51.28], [-1.87, 5.0, 51.14], [2.22, 8.18, 50.45], [-1.61, 2.74, 50.25], [-2.7, 7.88, 48.37], [3.89, 9.82, 48.07], [-2.46, 5.63, 47.48], [6.1, 10.28, 47.24], [0.7, 8.81, 47.27], [-4.51, 5.14, 46.24], [0.9, 6.59, 46.26], [6.23, 6.85, 46.02], [-1.32, 6.14, 45.44], [5.97, 9.11, 45.13], [0.21, 8.78, 43.35], [-2.92, 4.37, 43.04], [-0.05, 11.03, 42.46], [-5.13, 3.92, 42.22], [0.27, 5.39, 42.24], [5.48, 9.06, 41.21], [0.07, 7.61, 41.24], [-1.79, 4.9, 41.0], [2.29, 8.05, 40.41], [-1.53, 2.64, 40.11], [-2.7, 7.88, 38.32], [3.89, 9.82, 38.02], [-2.46, 5.63, 37.43], [6.1, 10.28, 37.19], [0.7, 8.81, 37.22], [-4.51, 5.14, 36.19], [0.9, 6.59, 36.21], [6.23, 6.85, 35.97], [-1.32, 6.14, 35.39], [5.97, 9.11, 35.08], [-0.12, 8.9, 33.11], [-3.11, 4.6, 33.12], [-0.33, 11.18, 32.36], [-5.31, 4.06, 32.31], [0.21, 5.56, 32.06], [5.29, 9.28, 31.17], [-0.11, 7.75, 30.97], [-1.91, 4.91, 31.09], [2.07, 8.45, 30.2], [-1.86, 2.7, 30.08], [-3.34, 11.33, 53.37], [-6.44, 6.96, 53.2], [6.79, 6.22, 52.51], [-8.67, 6.48, 52.35], [-3.27, 7.96, 52.31], [1.95, 11.64, 51.35], [-3.48, 10.17, 51.28], [-5.34, 7.46, 51.14], [-1.25, 10.64, 50.45], [-5.08, 5.19, 50.25], [-6.18, 10.34, 48.37], [0.41, 12.28, 48.07], [-5.93, 8.08, 47.48], [2.63, 12.73, 47.24], [-2.77, 11.27, 47.27], [-7.99, 7.59, 46.24], [-2.58, 9.05, 46.26], [2.75, 9.3, 46.02], [-4.8, 8.6, 45.44], [2.5, 11.56, 45.13], [-3.26, 11.24, 43.35], [-6.39, 6.83, 43.04], [6.89, 6.12, 42.46], [-8.61, 6.38, 42.22], [-3.21, 7.84, 42.24], [2.0, 11.52, 41.21], [-3.4, 10.07, 41.24], [-5.26, 7.36, 41.0], [-1.18, 10.51, 40.41], [-5.0, 5.1, 40.11], [-6.18, 10.34, 38.32], [0.41, 12.28, 38.02], [-5.93, 8.08, 37.43], [2.63, 12.73, 37.19], [-2.77, 11.27, 37.22], [-7.99, 7.59, 36.19], [-2.58, 9.05, 36.21], [2.75, 9.3, 35.97], [-4.8, 8.6, 35.39], [2.5, 11.56, 35.08], [-3.54, 11.18, 32.98], [-6.49, 7.13, 32.93], [6.71, 6.16, 32.55], [-8.78, 6.58, 32.5], [-3.42, 8.0, 31.5], [1.8, 11.78, 31.3], [-3.59, 10.26, 30.72], [-5.67, 7.54, 30.7], [-1.29, 10.77, 30.12], [-5.25, 5.17, 30.11]], "relaxed_positions_A": [[-2.6, 9.46, 7.11], [-5.21, 7.15, 8.43], [-5.21, 10.94, 8.64], [-2.61, 7.58, 8.5], [-2.6, 12.76, 10.17], [-2.6, 9.08, 10.52], [-5.21, 11.05, 12.2], [-5.21, 7.37, 12.2], [-2.6, 11.05, 12.2], [-2.6, 9.21, 14.04], [-2.6, 12.89, 14.04], [-5.21, 7.37, 15.88], [-5.21, 11.05, 15.88], [-2.6, 7.37, 15.88], [-2.6, 12.89, 17.72], [-2.6, 9.21, 17.72], [-5.21, 11.05, 19.56], [-5.21, 7.37, 19.56], [-2.6, 11.05, 19.56], [-2.6, 9.21, 21.4], [-2.6, 12.89, 21.4], [-5.23, 7.39, 23.19], [-5.21, 11.01, 23.23], [-2.61, 7.39, 23.22], [-2.63, 12.82, 25.0], [-2.66, 9.13, 24.98], [-5.57, 10.88, 27.45], [-5.23, 7.46, 26.72], [-2.65, 11.07, 27.12], [7.94, 6.02, 28.64], [2.6, 2.09, 7.11], [0.0, 14.51, 8.43], [0.0, 3.57, 8.64], [-7.82, 7.58, 8.5], [2.61, 5.4, 10.17], [-7.81, 9.08, 10.52], [0.0, 3.68, 12.2], [0.0, 0.0, 12.2], [2.6, 3.68, 12.2], [2.6, 1.84, 14.04], [2.6, 5.53, 14.04], [0.0, 0.0, 15.88], [0.0, 3.68, 15.88], [-7.81, 7.37, 15.88], [2.6, 5.53, 17.72], [-7.81, 9.21, 17.72], [0.0, 3.68, 19.56], [0.0, 0.0, 19.56], [2.6, 3.68, 19.56], [2.6, 1.84, 21.4], [2.6, 5.53, 21.4], [0.01, -0.03, 23.25], [-0.01, 3.65, 23.24], [-7.8, 7.39, 23.23], [2.6, 5.38, 24.96], [-7.91, 9.11, 25.22], [-0.07, 3.39, 27.4], [0.02, 14.54, 26.72], [2.48, 3.99, 27.03], [2.49, 6.04, 28.4], [2.6, 9.46, 7.11], [0.0, 7.15, 8.43], [0.0, 10.94, 8.64], [2.6, 7.58, 8.5], [2.61, 12.76, 10.17], [2.61, 9.08, 10.52], [0.0, 11.05, 12.2], [0.0, 7.37, 12.2], [2.6, 11.05, 12.2], [2.6, 9.21, 14.04], [2.6, 12.89, 14.04], [0.0, 7.37, 15.88], [0.0, 11.05, 15.88], [2.6, 7.37, 15.88], [2.6, 12.89, 17.72], [2.6, 9.21, 17.72], [0.0, 11.05, 19.56], [0.0, 7.37, 19.56], [2.6, 11.05, 19.56], [2.6, 9.21, 21.4], [2.6, 12.89, 21.4], [0.02, 7.39, 23.24], [-0.01, 11.01, 23.26], [2.6, 7.36, 23.24], [2.76, 12.77, 24.99], [2.77, 9.13, 25.23], [0.36, 10.9, 27.14], [-0.1, 7.47, 26.78], [2.76, 11.21, 26.9], [-7.72, 5.73, 28.51], [-2.6, 2.09, 7.11], [5.21, 7.15, 8.43], [5.21, 10.94, 8.64], [7.81, 7.58, 8.5], [-2.6, 5.4, 10.17], [7.81, 9.08, 10.52], [5.21, 11.05, 12.2], [5.21, 7.37, 12.2], [-2.6, 3.68, 12.2], [-2.6, 1.84, 14.04], [-2.6, 5.53, 14.04], [5.21, 7.37, 15.88], [5.21, 11.05, 15.88], [7.81, 7.37, 15.88], [-2.6, 5.53, 17.72], [7.81, 9.21, 17.72], [5.21, 11.05, 19.56], [5.21, 7.37, 19.56], [-2.6, 3.68, 19.56], [-2.6, 1.84, 21.4], [-2.6, 5.53, 21.4], [5.22, 7.37, 23.22], [5.24, 11.0, 23.18], [7.81, 7.32, 23.27], [-2.65, 5.38, 25.0], [7.83, 9.11, 25.25], [5.3, 10.6, 27.52], [5.26, 7.15, 26.72], [-2.6, 3.96, 27.01], [-2.71, 6.12, 28.38], [3.4, 6.72, 53.47], [0.3, 2.35, 53.3], [3.11, 8.97, 52.61], [-1.93, 1.87, 52.45], [3.47, 3.35, 52.4], [8.69, 7.03, 51.44], [3.26, 5.56, 51.38], [1.4, 2.85, 51.24], [5.49, 6.03, 50.54], [-8.76, 7.95, 50.35], [0.56, 5.73, 48.47], [7.15, 7.67, 48.16], [0.81, 3.47, 47.58], [9.37, 8.12, 47.34], [3.97, 6.66, 47.36], [-1.25, 2.98, 46.34], [4.16, 4.44, 46.35], [-0.93, 12.06, 46.12], [1.94, 3.99, 45.53], [-1.18, 14.32, 45.23], [3.48, 6.62, 43.45], [0.35, 2.22, 43.14], [3.22, 8.88, 42.55], [-1.87, 1.77, 42.31], [3.53, 3.23, 42.34], [8.74, 6.91, 41.31], [3.34, 5.46, 41.34], [1.48, 2.74, 41.09], [5.56, 5.9, 40.51], [-8.68, 7.86, 40.2], [0.56, 5.73, 38.42], [7.15, 7.67, 38.11], [0.81, 3.47, 37.53], [9.37, 8.12, 37.29], [3.97, 6.66, 37.31], [-1.25, 2.98, 36.29], [4.16, 4.44, 36.3], [-0.93, 12.06, 36.07], [1.94, 3.99, 35.48], [-1.18, 14.32, 35.18], [3.31, 6.54, 33.36], [0.15, 2.32, 33.19], [3.09, 8.8, 32.47], [-2.04, 1.74, 32.41], [3.46, 3.0, 32.17], [8.73, 6.81, 31.56], [3.31, 5.24, 31.34], [1.29, 2.65, 31.09], [5.53, 5.63, 30.52], [-9.11, 7.72, 30.44], [-0.07, 9.17, 53.47], [-3.18, 4.8, 53.3], [-0.36, 11.43, 52.61], [-5.4, 4.33, 52.45], [0.0, 5.81, 52.4], [5.22, 9.48, 51.44], [-0.21, 8.02, 51.38], [-2.07, 5.3, 51.24], [2.02, 8.48, 50.54], [-1.81, 3.04, 50.35], [-2.91, 8.18, 48.47], [3.68, 10.12, 48.16], [-2.66, 5.93, 47.58], [5.9, 10.58, 47.34], [0.49, 9.11, 47.36], [-4.72, 5.44, 46.34], [0.69, 6.89, 46.35], [6.02, 7.15, 46.12], [-1.53, 6.44, 45.53], [5.76, 9.41, 45.23], [0.0, 9.08, 43.45], [-3.12, 4.67, 43.14], [-0.26, 11.33, 42.55], [-5.34, 4.22, 42.31], [0.06, 5.69, 42.34], [5.27, 9.37, 41.31], [-0.14, 7.91, 41.34], [-1.99, 5.2, 41.09], [2.08, 8.35, 40.51], [-1.73, 2.95, 40.2], [-2.91, 8.18, 38.42], [3.68, 10.12, 38.11], [-2.66, 5.93, 37.53], [5.9, 10.58, 37.29], [0.49, 9.11, 37.31], [-4.72, 5.44, 36.29], [0.69, 6.89, 36.3], [6.02, 7.15, 36.07], [-1.53, 6.44, 35.48], [5.76, 9.41, 35.18], [-0.25, 8.99, 33.17], [-3.19, 4.59, 33.16], [-0.63, 11.25, 32.39], [-5.46, 4.17, 32.28], [0.06, 5.68, 32.12], [5.18, 9.25, 31.32], [-0.24, 7.88, 31.01], [-2.06, 5.05, 31.15], [2.01, 8.46, 30.32], [-1.98, 2.8, 30.1], [-3.54, 11.63, 53.47], [-6.65, 7.26, 53.3], [6.59, 6.52, 52.61], [-8.87, 6.78, 52.45], [-3.47, 8.26, 52.4], [1.74, 11.94, 51.44], [-3.69, 10.47, 51.38], [-5.55, 7.76, 51.24], [-1.45, 10.94, 50.54], [-5.28, 5.49, 50.35], [-6.38, 10.64, 48.47], [0.21, 12.58, 48.16], [-6.14, 8.38, 47.58], [2.42, 13.03, 47.34], [-2.98, 11.57, 47.36], [-8.19, 7.89, 46.34], [-2.78, 9.35, 46.35], [2.55, 9.6, 46.12], [-5.0, 8.9, 45.53], [2.29, 11.86, 45.23], [-3.47, 11.54, 43.45], [-6.6, 7.13, 43.14], [6.69, 6.42, 42.55], [-8.81, 6.68, 42.31], [-3.41, 8.14, 42.34], [1.8, 11.82, 41.31], [-3.61, 10.37, 41.34], [-5.47, 7.66, 41.09], [-1.39, 10.81, 40.51], [-5.21, 5.4, 40.2], [-6.38, 10.64, 38.42], [0.21, 12.58, 38.11], [-6.14, 8.38, 37.53], [2.42, 13.03, 37.29], [-2.98, 11.57, 37.31], [-8.19, 7.89, 36.29], [-2.78, 9.35, 36.3], [2.55, 9.6, 36.07], [-5.0, 8.9, 35.48], [2.29, 11.86, 35.18], [-3.05, 11.2, 33.31], [-6.29, 7.12, 32.86], [6.74, 6.01, 32.72], [-8.6, 6.52, 32.54], [-3.51, 8.39, 30.92], [1.98, 11.81, 31.37], [-2.55, 9.65, 28.13], [-5.59, 7.58, 30.53], [-1.11, 10.93, 30.0], [-5.13, 5.11, 30.05]], "largest_force_eV_per_A": 0.06}, "notes_on_the_results": {"warnings": ["Sr₃BiN's bare levels, and so the dipole, are those of its partly filled plane, and may be far from a real surface's. So may the line-up, where the crystals hardly bond.", "In r²SCAN's narrower gaps the two crystals' bands overlap, so charge that passes between them may make the offsets too small.", "The joined cell has rearranged, moving an atom of As in As₂Se₃ by 3.4 Å, and another search could end elsewhere.", "The crystals have begun to react or mix, and the values include that. These atoms have lost at least half of their shortest bonds to their own crystal, and are bonded to the other: 1 Se of As₂Se₃ (from As to Sr) and 1 As of As₂Se₃ (from Se to N).", "The comparison with measurements had no search of the whole zone, and took every spin–orbit shift from r²SCAN, so it doesn't test how the edges of Sr₃BiN are found here."]}, "run_times": ["structure search with the learned potential PET-MAD and D3 (270 atoms): 486 s on 16 vCPUs (Intel Xeon).", "r²SCAN+rVV10 potentials and edges of a bulk crystal in our DFT code, 2 runs (5 to 20 atoms): 5 to 7 s each on 16 vCPUs (AMD EPYC).", "HSE06 band edges of a bulk crystal in our DFT code, 2 runs (5 to 20 atoms): 6 to 35 s each on 16 vCPUs (AMD EPYC).", "r²SCAN+rVV10 relaxation of a slab in our DFT code (270 atoms): 2,262 s on 60 vCPUs (AMD EPYC).", "r²SCAN+rVV10 single point of a slab in our DFT code (270 atoms): 424 s on 60 vCPUs (AMD EPYC).", "r²SCAN+rVV10 relaxation of a slab in our DFT code, 2 runs (120 to 150 atoms): 258 to 337 s each on 16 vCPUs (AMD EPYC).", "r²SCAN+rVV10 single point of a slab in our DFT code, 2 runs (120 to 150 atoms): 82 to 251 s each on 16 vCPUs (AMD EPYC).", "r²SCAN+rVV10 relaxation of a slab in our DFT code, with no result as it stopped with an error, 2 runs: 676 to 1,130 s each on 16 vCPUs (Intel Xeon).", "r²SCAN+rVV10 single point of a slab in our DFT code, with no result as it stopped with an error, 2 runs: 745 to 978 s each on 16 vCPUs (Intel Xeon).", "HSE06 band edges of Sr₃BiN, at listed points and over the zone, in our DFT code (5 atoms): 8 s on 16 vCPUs (AMD EPYC).", "HSE06 band edges of Sr₃BiN over the zone, without and with spin–orbit coupling, each started from r²SCAN, in our DFT code (5 atoms): 65 s on 16 vCPUs (Intel Xeon).", "HSE06 band edges of As₂Se₃, at listed points and over the zone, in our DFT code (20 atoms): 42 s on 16 vCPUs (Intel Xeon)."]}